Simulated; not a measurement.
{"formula": "Ag2PO4", "space_group": "P-1", "property": "orbital make-up of the electronic states", "method": {"name": "r²SCAN, with Löwdin's projections of the states", "program": "our DFT code", "known_error": "In our tests on 61 crystals, our DFT code and VASP agreed within 0.05 eV on a centre and 1 point on a share nine times in ten, but another choice of orbitals often changes a share by 10 to 60% of itself, and typically moves a centre by 0.1 eV, or by 0.3 for an early metal's d and 0.7 for a metal's p."}, "notes": ["Our DFT code projects the states on free atoms' orbitals, made orthogonal by Löwdin's method, and our own script averages over energy, so counts and shares are approximate.", "A shell's centre is the mean energy of the middle 80% of its filled states, over all its element's atoms, and its marks are the means around their 10% and 90% points. Its count includes its share of the bonds, so a formally empty shell has one too.", "What a shell has below the lowest energy that is counted, as in the 2s bands of N, O and F, is left out, so its count can be short.", "Energies are from the valence-band top, and states are counted down to −12 eV. A shell may have gaps between its marks, so its centre is a mean and needn't be a level. Weight in a distant band can pull a mark far out, and the centre too.", "The shares of the highest filled and the lowest empty state are means over any states that are degenerate with them. Those within 0.3 eV can differ, since a flatter band nearby can outweigh that state.", "The rest of the states lies in shells that aren't named, such as most elements' outer s, or in no orbital, as between the atoms. Most metals' empty p shells aren't projected on, so their neighbours' counts and shares take in part of that weight.", "The remaining notes are on the crystal's structure and ground state.", "r²SCAN can choose the wrong magnetic order, or give one to a crystal that really has none."], "caution": "The crystal's structure or ground state is in some doubt; see the notes after the results.", "structure": {"cell": {"a": 6.482, "b": 6.544, "c": 9.754, "alpha": 69.01, "beta": 78.73, "gamma": 84.29}, "sites": [["Ag", "2i", 0.0348, 0.1149, 0.2226], ["Ag", "2i", 0.2022, 0.3085, 0.4938], ["Ag", "2i", 0.4082, 0.1689, 0.8484], ["Ag", "2i", 0.4545, 0.6152, 0.8595], ["P", "2i", 0.1349, 0.715, 0.1197], ["P", "2i", 0.2865, 0.8064, 0.499], ["O", "2i", 0.0911, 0.2619, 0.8084], ["O", "2i", 0.1347, 0.6464, 0.488], ["O", "2i", 0.1561, 0.7303, 0.9542], ["O", "2i", 0.2126, 0.0424, 0.4079], ["O", "2i", 0.2358, 0.4939, 0.2054], ["O", "2i", 0.2621, 0.9083, 0.1206], ["O", "2i", 0.2729, 0.7907, 0.661], ["O", "2i", 0.5079, 0.7546, 0.4278]], "relaxed_in": "r²SCAN", "starting_structure": "a guess, made by putting other elements into another crystal's structure, and relaxing or resizing it with learned potentials"}, "values": {"filled_shells": {"Ag 4d": {"electrons_per_atom": 9.6, "centre_eV": -2.63, "lower_mark_eV": -4.8, "upper_mark_eV": -1.1}, "P 3p": {"electrons_per_atom": 1.0, "centre_eV": -5.99, "lower_mark_eV": -7.0, "upper_mark_eV": -2.6}, "O 2p": {"electrons_per_atom": 5.0, "centre_eV": -3.94, "lower_mark_eV": -7.2, "upper_mark_eV": -1.1}}, "shares_within_0.3_eV_of_the_valence_band_top_percent": {"Ag 4d": 49, "O 2p": 45, "the rest": 6}, "shares_within_0.3_eV_of_the_conduction_band_bottom_percent": {"Ag 4d": 49, "O 2p": 47, "P 3p": 1, "the rest": 4}, "shares_of_the_highest_filled_state_percent": {"O 2p": 48, "Ag 4d": 47, "the rest": 5}, "shares_of_the_lowest_empty_state_percent": {"Ag 4d": 49, "O 2p": 46, "P 3p": 1, "the rest": 4}}, "ground_state": {"method": "r²SCAN", "program": "our DFT code", "energy_above_hull_meV_per_atom": 23, "magnetic_order": "antiferromagnetic"}, "notes_on_the_results": {"notes": ["The remaining notes are on the crystal's structure and ground state.", "The crystal lies 23 meV per atom above another structure of this formula, one built by analogy with a form of Ag₂SO₄, in space group Fddd.", "Without a U, the gap in r²SCAN of a compound with moments on an open d shell can be several times too narrow."]}, "run_times": {"this_property": ["Our DFT code, r²SCAN single point with density of states (28 atoms, 100 k-points, 567-point k-mesh for the density of states, spin-polarised): 28 min on 16 vCPUs (Intel Xeon)."]}}